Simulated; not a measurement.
{"material": "P4/nmm ThOS(001) on P-4m2 CdZnTe₂(001) [zincblende (100)]", "family": "junctions of semiconductors and insulators", "design": {"substrate": "CdZnTe2", "film": "ThOS", "fit": 1}, "method": "One abrupt interface between two stoichiometric slabs in vacuum, at 0 K, with the film strained to the substrate. Indices are on the axes of each space group's standard setting. Each crystal was relaxed beforehand in r²SCAN+rVV10 in VASP. The learned potential PET-MAD ranked its faces and endings, and with D3 chose the arrangement, and but for magnetic metals and some other magnets set the film's thinning and inner displacements and each slab's far face, which DFT holds as they are. r²SCAN+rVV10 in our DFT code (PAW, 480 eV, dipole correction) relaxed up to 6 Å on each side of the interface, and the same atoms of each slab alone, for up to three pairs of endings. The values are those of the pair with the highest work of separation less the cost of its two cuts, which is the potential's less what the bare slabs gain in DFT. Band edges are those of the unstrained bulk crystals in HSE06, plus any spin–orbit shift from r²SCAN in VASP, lined up by the atoms' potentials in each slab's middle, and followed to the interface along any field there.", "check_against_measurements": {"summary": "The valence offsets were compared with published measurements on 103 pairs, whatever face was measured, and the conduction offsets on 40, many of them derived from measured gaps. They were 0.91 and 0.93 eV off (root mean square). Half of the valence offsets were within 0.38 eV, but 19 missed by over 1 eV, and the worst by 3.9 eV. Sorted afterwards, those with a face that is said to be made neutral by a partly filled plane, or with a warning of a field, did no better than predicting no change, and those with a gap of over 6 eV were about 1.2 eV off. The work and the dipole are unchecked. About a fifth of the library was added after this comparison: most of its magnets, ordered alloys and semimetals, every crystal of over 24 atoms, and those with Pr, Nd or a noble gas.", "properties": {"valence offset": {"bar": "missed, with a mean error in a change of 0.92 eV, against a bar of 0.35 and 1.76 for predicting no change", "least_change_taken_as_resolved": "0.95 eV"}, "conduction offset": {"bar": "missed, with a mean error in a change of 0.70 eV, against a bar of 0.35 and 1.42 for predicting no change", "least_change_taken_as_resolved": "0.95 eV"}}}, "warnings": ["Under this face, CdZnTe₂'s ordered cell has planes with unlike shares of Cd and Zn, where a random alloy's are alike. So its bare levels and the values belong to this ordering and ending, and needn't be the alloy's.", "CdZnTe₂ is a small ordered cell, which stands for a crystal whose mixed atoms are usually disordered. Its gap and band edges may differ from a random one's by a few tenths of an eV.", "Nothing tests how far the two crystals would react in time, or whether this interface could be grown. Other faces, endings or oxygen contents can give very different values."], "caution": "Some of these results are doubtful; see the notes after them.", "substrate": {"formula": "CdZnTe2", "space_group": "P-4m2", "lattice_lengths_A": [4.431, 4.431, 6.381], "face": "(001)", "cells_in_the_ending": 2, "outer_planes_before_relaxing": "Zn, Te₂ at 1.5 Å", "on_the_relaxed_bare_face": "each element's outermost atom lies at a depth of 0.0 Å for Zn, 0.0 Å for Te and 1.8 Å for Cd", "hse06_gap_eV": 1.53, "r2scan_rvv10_gap_without_spin_orbit_coupling_eV": 1.36, "spin_orbit_coupling_included": true, "bare_ionisation_energy_eV": 5.2, "bare_electron_affinity_eV": 3.67}, "film": {"formula": "ThOS", "space_group": "P4/nmm", "lattice_lengths_A": [3.967, 3.967, 6.753], "face": "(001)", "cells_in_the_ending": 1, "outer_planes_before_relaxing": "S, Th at 1.1 Å, O₂ at 2.4 Å", "on_the_relaxed_bare_face": "each element's outermost atom lies at a depth of 0.0 Å for S, 1.2 Å for Th and 2.5 Å for O", "note": "The lattice lengths are the unstrained crystal's, and the bare levels the strained film's.", "hse06_gap_eV": 1.85, "r2scan_rvv10_gap_without_spin_orbit_coupling_eV": 1.46, "spin_orbit_coupling_included": true, "bare_ionisation_energy_eV": 6.8, "bare_electron_affinity_eV": 4.95}, "fit": "5 cells of ThOS(001) on 4 of CdZnTe₂(001), with [2-10] along [010], in 78.5 Å² and 184 atoms; the film is strained by −0.1% and −0.1% in the plane and +0.2% along its normal", "values": {"valence_offset_eV": -1.9, "conduction_offset_eV": -1.58, "work_of_separation_J_per_m2": 0.35, "shortest_distance_across_A": 2.44, "interface_dipole_eV": -0.29, "alignment": "a broken gap (type III), with the lower conduction edge in ThOS and the higher valence edge in CdZnTe₂"}, "standard_errors": {"valence_offset_eV": 0.2, "conduction_offset_eV": 0.2, "interface_dipole_eV": 0.2}, "definitions": {"valence_offset_eV": "The film's valence edge less the substrate's.", "conduction_offset_eV": "The film's conduction edge less the substrate's.", "work_of_separation_J_per_m2": "The energy to part the interface into two relaxed slabs, with the film still strained.", "shortest_distance_across_A": "The shortest distance between an atom of the substrate and one of the film.", "interface_dipole_eV": "How far joining raises the film's levels against the substrate's, from where a common vacuum level puts them.", "standard_errors": "Rough allowances for tied endings, a field in a slab, charge in r²SCAN's bands or a semimetal's gap on the k-mesh. They aren't statistical, and leave out the method's own error."}, "search": ["the learned potential PET-MAD, with D3's dispersion, relaxed 32 placings, and has a work of separation of 0.36 J/m² for this one", "CdZnTe₂(001) is made neutral by a partly filled outer plane, and ends, before relaxing and in 2 cells of its face, in Zn, Te₂ at 1.5 Å", "ThOS ends, before relaxing and in one cell of its face, in S, Th at 1.1 Å, O₂ at 2.4 Å", "CdZnTe₂'s indices are on its ordered cell's axes, and its (001) is the (100) face of its parent zincblende"], "other_endings": [], "bonding": "shortest distance across 2.44 Å (S–Zn, the film's atom first); contacts within 1.17 times their covalent radii and 0.7 Å of both atoms' shortest: S–Zn 2.5 per nm² at 2.44 Å, Th–Te 2.5 per nm² at 3.78–3.82 Å", "structure": {"cell_A": [[0.0, 8.861, 0.0], [-8.861, 0.0, 0.0], [0.0, 0.0, 64.0]], "symbols": "Zn Te Te Cd Cd Te Te Zn Zn Te Te Cd Cd Te Te Zn Zn Te Te Cd Cd Te Te Zn Zn Te Te Cd Cd Te Te Zn Zn Te Te Cd Cd Te Te Zn Zn Te Te Cd Cd Te Te Zn Zn Te Te Cd Cd Te Te Zn Zn Te Te Cd Cd Te Te Zn S Th O O Th S S Th O O Th S S Th O O Th S S Th O O Th S S Th O O Th S S Th O O Th S S Th O O Th S S Th O O Th S S Th O O Th S S Th O O Th S S Th O O Th S S Th O O Th S S Th O O Th S S Th O O Th S S Th O O Th S S Th O O Th S S Th O O Th S S Th O O Th S S Th O O Th S S Th O O Th S", "substrate_atoms": 64, "positions_from_the_learned_potential_A": [[-6.64, 2.22, 6.62], [-6.64, 4.67, 6.62], [-2.21, 4.21, 6.62], [-8.85, 8.86, 8.4], [-8.85, 4.43, 8.4], [-0.01, 6.64, 10.15], [-8.85, 2.21, 10.14], [-6.65, 2.22, 11.59], [-6.65, 6.65, 11.59], [-6.65, 4.43, 13.06], [-2.22, 4.43, 13.06], [0.0, 0.0, 14.78], [0.0, 4.43, 14.78], [0.0, 6.65, 16.51], [0.0, 2.22, 16.51], [-6.65, 2.22, 17.98], [-6.65, 6.65, 17.98], [-6.65, 4.43, 19.44], [-2.22, 4.43, 19.44], [0.0, 0.0, 21.17], [0.0, 4.43, 21.17], [0.0, 6.65, 22.89], [0.0, 2.22, 22.89], [-6.65, 2.22, 24.36], [-6.65, 6.65, 24.36], [-6.74, 4.44, 25.8], [-2.09, 4.42, 25.81], [-0.01, 8.72, 27.67], [-8.84, 4.3, 27.81], [-8.34, 6.56, 29.48], [-0.48, 2.0, 29.45], [-5.86, 6.42, 29.92], [-2.21, 6.65, 6.62], [-2.21, 0.24, 6.62], [-6.64, 8.64, 6.62], [-4.42, 4.43, 8.4], [-4.42, 8.86, 8.4], [-4.44, 2.21, 10.15], [-4.42, 6.64, 10.14], [-2.22, 6.65, 11.59], [-2.22, 2.22, 11.59], [-2.22, 0.0, 13.06], [-6.65, 0.0, 13.06], [-4.43, 4.43, 14.78], [-4.43, 0.0, 14.78], [-4.43, 2.22, 16.51], [-4.43, 6.65, 16.51], [-2.22, 6.65, 17.98], [-2.22, 2.22, 17.98], [-2.22, 0.0, 19.44], [-6.65, 0.0, 19.44], [-4.43, 4.43, 21.17], [-4.43, 0.0, 21.17], [-4.43, 2.22, 22.89], [-4.43, 6.65, 22.89], [-2.22, 6.65, 24.36], [-2.22, 2.22, 24.36], [-2.17, 0.01, 25.79], [-6.73, 8.85, 25.78], [-4.41, 4.53, 27.38], [-4.47, 0.09, 27.44], [-5.28, 2.35, 28.97], [-3.58, 6.75, 28.96], [-2.96, 2.21, 29.88], [-2.58, 5.03, 57.38], [-1.69, 7.69, 56.25], [-3.46, 6.81, 54.92], [-0.8, 5.92, 54.92], [-2.58, 5.03, 53.58], [-1.69, 7.69, 52.49], [-2.57, 5.04, 50.61], [-1.69, 7.69, 49.52], [-3.46, 6.81, 48.17], [-0.8, 5.92, 48.17], [-2.57, 5.04, 46.81], [-1.69, 7.69, 45.72], [-2.57, 5.04, 43.84], [-1.69, 7.69, 42.75], [-3.46, 6.81, 41.4], [-0.8, 5.92, 41.4], [-2.57, 5.04, 40.05], [-1.69, 7.69, 38.96], [-2.57, 5.04, 37.08], [-1.69, 7.71, 36.01], [-3.48, 6.79, 34.65], [-0.81, 5.94, 34.67], [-2.54, 5.05, 33.37], [-1.76, 7.72, 32.22], [-7.89, 6.81, 57.38], [-7.01, 0.6, 56.25], [-8.78, 8.58, 54.92], [-6.12, 7.69, 54.92], [-7.9, 6.81, 53.58], [-7.0, 0.6, 52.49], [-7.89, 6.81, 50.61], [-7.0, 0.6, 49.52], [-8.78, 8.58, 48.17], [-6.12, 7.69, 48.17], [-7.89, 6.81, 46.81], [-7.0, 0.6, 45.72], [-7.89, 6.81, 43.84], [-7.0, 0.6, 42.75], [-8.78, 8.58, 41.4], [-6.12, 7.69, 41.4], [-7.89, 6.81, 40.05], [-7.0, 0.6, 38.96], [-7.89, 6.81, 37.08], [-7.01, 0.59, 36.0], [-8.77, 8.58, 34.65], [-6.12, 7.67, 34.65], [-7.93, 6.81, 33.27], [-6.94, 0.58, 32.18], [-0.81, 1.49, 57.38], [-8.78, 4.14, 56.25], [-1.69, 3.26, 54.92], [-7.89, 2.38, 54.92], [-0.81, 1.49, 53.58], [-8.78, 4.15, 52.49], [-0.8, 1.49, 50.61], [-8.78, 4.15, 49.52], [-1.69, 3.26, 48.17], [-7.89, 2.38, 48.17], [-0.8, 1.49, 46.81], [-8.78, 4.15, 45.72], [-0.8, 1.49, 43.84], [-8.78, 4.15, 42.75], [-1.69, 3.26, 41.4], [-7.89, 2.38, 41.4], [-0.8, 1.49, 40.05], [-8.78, 4.15, 38.96], [-0.8, 1.49, 37.08], [-8.77, 4.15, 36.0], [-1.68, 3.26, 34.66], [-7.88, 2.36, 34.66], [-0.77, 1.48, 33.28], [-8.78, 4.16, 32.25], [-6.12, 3.26, 57.38], [-5.24, 5.92, 56.25], [-7.0, 5.03, 54.92], [-4.35, 4.15, 54.92], [-6.12, 3.26, 53.58], [-5.23, 5.92, 52.49], [-6.12, 3.26, 50.61], [-5.23, 5.92, 49.52], [-7.0, 5.04, 48.17], [-4.35, 4.15, 48.17], [-6.12, 3.26, 46.81], [-5.23, 5.92, 45.72], [-6.12, 3.26, 43.84], [-5.23, 5.92, 42.75], [-7.0, 5.04, 41.4], [-4.35, 4.15, 41.4], [-6.12, 3.26, 40.05], [-5.23, 5.92, 38.96], [-6.12, 3.26, 37.08], [-5.25, 5.91, 36.02], [-7.01, 5.03, 34.66], [-4.35, 4.15, 34.62], [-6.16, 3.25, 33.34], [-5.3, 5.87, 32.18], [-4.35, 8.58, 57.38], [-3.46, 2.37, 56.25], [-5.23, 1.49, 54.92], [-2.57, 0.6, 54.92], [-4.35, 8.58, 53.58], [-3.46, 2.38, 52.49], [-4.35, 8.58, 50.61], [-3.46, 2.38, 49.52], [-5.23, 1.49, 48.17], [-2.57, 0.6, 48.17], [-4.35, 8.58, 46.81], [-3.46, 2.38, 45.72], [-4.35, 8.58, 43.84], [-3.46, 2.38, 42.75], [-5.23, 1.49, 41.4], [-2.57, 0.6, 41.4], [-4.35, 8.58, 40.05], [-3.46, 2.38, 38.96], [-4.35, 8.58, 37.08], [-3.45, 2.38, 36.02], [-5.21, 1.5, 34.65], [-2.57, 0.62, 34.66], [-4.35, 8.57, 33.39], [-3.39, 2.4, 32.21]], "relaxed_positions_A": [[-6.64, 2.22, 6.62], [-6.64, 4.67, 6.62], [-2.21, 4.21, 6.62], [-8.85, 8.86, 8.4], [-8.85, 4.43, 8.4], [-0.01, 6.64, 10.15], [-8.85, 2.21, 10.14], [-6.65, 2.22, 11.59], [-6.65, 6.65, 11.59], [-6.65, 4.43, 13.06], [-2.22, 4.43, 13.06], [0.0, 0.0, 14.78], [0.0, 4.43, 14.78], [0.0, 6.65, 16.51], [0.0, 2.22, 16.51], [-6.65, 2.22, 17.98], [-6.65, 6.65, 17.98], [-6.65, 4.43, 19.44], [-2.22, 4.43, 19.44], [0.0, 0.0, 21.17], [0.0, 4.43, 21.17], [0.0, 6.65, 22.89], [0.0, 2.22, 22.89], [-6.65, 2.22, 24.36], [-6.65, 6.65, 24.36], [-6.74, 4.45, 25.82], [-2.1, 4.41, 25.84], [-0.01, 8.72, 27.67], [-8.84, 4.31, 27.79], [-8.39, 6.57, 29.51], [-0.43, 2.0, 29.49], [-5.9, 6.4, 29.86], [-2.21, 6.65, 6.62], [-2.21, 0.24, 6.62], [-6.64, 8.64, 6.62], [-4.42, 4.43, 8.4], [-4.42, 8.86, 8.4], [-4.44, 2.21, 10.15], [-4.42, 6.64, 10.14], [-2.22, 6.65, 11.59], [-2.22, 2.22, 11.59], [-2.22, 0.0, 13.06], [-6.65, 0.0, 13.06], [-4.43, 4.43, 14.78], [-4.43, 0.0, 14.78], [-4.43, 2.22, 16.51], [-4.43, 6.65, 16.51], [-2.22, 6.65, 17.98], [-2.22, 2.22, 17.98], [-2.22, 0.0, 19.44], [-6.65, 0.0, 19.44], [-4.43, 4.43, 21.17], [-4.43, 0.0, 21.17], [-4.43, 2.22, 22.89], [-4.43, 6.65, 22.89], [-2.22, 6.65, 24.36], [-2.22, 2.22, 24.36], [-2.16, 0.01, 25.81], [-6.73, 8.85, 25.81], [-4.42, 4.52, 27.38], [-4.46, 0.09, 27.42], [-5.27, 2.34, 29.02], [-3.6, 6.75, 28.99], [-2.92, 2.2, 29.81], [-2.58, 5.03, 57.4], [-1.69, 7.69, 56.27], [-3.46, 6.8, 54.94], [-0.8, 5.92, 54.94], [-2.58, 5.03, 53.6], [-1.69, 7.69, 52.51], [-2.57, 5.03, 50.63], [-1.69, 7.69, 49.54], [-3.46, 6.81, 48.19], [-0.8, 5.92, 48.19], [-2.57, 5.03, 46.83], [-1.69, 7.69, 45.75], [-2.57, 5.03, 43.86], [-1.69, 7.69, 42.78], [-3.46, 6.81, 41.42], [-0.8, 5.92, 41.42], [-2.57, 5.03, 40.07], [-1.69, 7.69, 38.98], [-2.57, 5.03, 37.1], [-1.68, 7.71, 36.01], [-3.48, 6.79, 34.66], [-0.81, 5.94, 34.68], [-2.54, 5.04, 33.36], [-1.74, 7.73, 32.23], [-7.89, 6.8, 57.4], [-7.01, 0.6, 56.27], [-8.77, 8.58, 54.94], [-6.12, 7.69, 54.94], [-7.89, 6.8, 53.6], [-7.0, 0.6, 52.51], [-7.89, 6.81, 50.63], [-7.0, 0.6, 49.54], [-8.77, 8.58, 48.19], [-6.12, 7.69, 48.19], [-7.89, 6.81, 46.83], [-7.0, 0.6, 45.75], [-7.89, 6.81, 43.86], [-7.0, 0.6, 42.78], [-8.77, 8.58, 41.42], [-6.12, 7.69, 41.42], [-7.89, 6.81, 40.07], [-7.0, 0.6, 38.98], [-7.89, 6.81, 37.1], [-7.0, 0.59, 36.0], [-8.77, 8.58, 34.66], [-6.11, 7.68, 34.66], [-7.92, 6.82, 33.26], [-6.94, 0.57, 32.18], [-0.8, 1.49, 57.4], [-8.78, 4.14, 56.27], [-1.68, 3.26, 54.94], [-7.89, 2.37, 54.94], [-0.8, 1.49, 53.6], [-8.77, 4.15, 52.51], [-0.8, 1.49, 50.63], [-8.77, 4.15, 49.54], [-1.69, 3.26, 48.19], [-7.89, 2.38, 48.19], [-0.8, 1.49, 46.83], [-8.77, 4.15, 45.75], [-0.8, 1.49, 43.86], [-8.77, 4.15, 42.78], [-1.69, 3.26, 41.42], [-7.89, 2.38, 41.42], [-0.8, 1.49, 40.07], [-8.77, 4.15, 38.98], [-0.8, 1.49, 37.1], [-8.77, 4.15, 36.0], [-1.68, 3.27, 34.68], [-7.88, 2.36, 34.66], [-0.77, 1.48, 33.26], [-8.78, 4.17, 32.26], [-6.12, 3.26, 57.4], [-5.23, 5.91, 56.27], [-7.0, 5.03, 54.94], [-4.34, 4.15, 54.94], [-6.12, 3.26, 53.6], [-5.23, 5.92, 52.51], [-6.12, 3.26, 50.63], [-5.23, 5.92, 49.54], [-7.0, 5.03, 48.19], [-4.34, 4.15, 48.19], [-6.12, 3.26, 46.83], [-5.23, 5.92, 45.75], [-6.12, 3.26, 43.86], [-5.23, 5.92, 42.78], [-7.0, 5.03, 41.42], [-4.34, 4.15, 41.42], [-6.12, 3.26, 40.07], [-5.23, 5.92, 38.98], [-6.12, 3.26, 37.1], [-5.25, 5.91, 36.02], [-7.0, 5.03, 34.68], [-4.34, 4.15, 34.63], [-6.15, 3.25, 33.33], [-5.32, 5.87, 32.17], [-4.35, 8.58, 57.4], [-3.46, 2.37, 56.27], [-5.23, 1.49, 54.94], [-2.57, 0.6, 54.94], [-4.35, 8.58, 53.6], [-3.46, 2.38, 52.51], [-4.34, 8.58, 50.63], [-3.46, 2.38, 49.54], [-5.23, 1.49, 48.19], [-2.57, 0.6, 48.19], [-4.34, 8.58, 46.83], [-3.46, 2.38, 45.75], [-4.34, 8.58, 43.86], [-3.46, 2.38, 42.78], [-5.23, 1.49, 41.42], [-2.57, 0.6, 41.42], [-4.34, 8.58, 40.07], [-3.46, 2.38, 38.98], [-4.34, 8.58, 37.1], [-3.45, 2.38, 36.02], [-5.21, 1.5, 34.66], [-2.58, 0.62, 34.68], [-4.34, 8.58, 33.35], [-3.37, 2.4, 32.2]], "largest_force_eV_per_A": 0.013}, "notes_on_the_results": {"warnings": ["CdZnTe₂'s bare levels, and so the dipole, are those of its partly filled plane, and may be far from a real surface's. So may the line-up, where the crystals hardly bond.", "In r²SCAN's narrower gaps the two crystals' bands overlap, so charge that passes between them may make the offsets too small.", "Alone, the slab of CdZnTe₂ has rearranged, moving an atom of Zn by 1.4 Å. Its bare levels are that slab's, and the work is measured against it."]}, "run_times": ["structure search with the learned potential PET-MAD and D3 (184 atoms): 233 s on 16 vCPUs (AMD EPYC).", "r²SCAN+rVV10 potentials and edges of a bulk crystal in our DFT code, 2 runs (4 to 6 atoms): 5 to 9 s each on 16 vCPUs (AMD EPYC, Intel Xeon).", "HSE06 band edges of a bulk crystal in our DFT code, 2 runs (4 to 6 atoms): 6 to 8 s each on 16 vCPUs (AMD EPYC).", "r²SCAN+rVV10 relaxation of a slab in our DFT code, 3 runs (64 to 184 atoms): 127 to 752 s each on 16 vCPUs (Intel Xeon).", "r²SCAN+rVV10 single point of a slab in our DFT code (184 atoms): 454 s on 60 vCPUs (Intel Xeon).", "r²SCAN+rVV10 single point of a slab in our DFT code, 2 runs (64 to 120 atoms): 181 to 300 s each on 16 vCPUs (Intel Xeon)."]}